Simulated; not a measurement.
{"formula": "Y3Au4Al4", "space_group": "Immm", "property": "Bader charges", "method": {"name": "r²SCAN, with Bader's analysis of the density", "program": "our DFT code", "known_error": "In our tests on over 100 crystals, our DFT code's and VASP's mean charges of an element differed by 0.01 e in the median, and by about 0.3 e at most, in perchlorates, where our DFT code's match a calculation with all the electrons."}, "notes": ["Sites are numbered by element in the order of the structure's list, and are given only where an element's atoms differ by 0.05 e or more.", "A Bader charge is not an oxidation state: in a salt it's usually smaller, and in an alloy it also counts how the atoms share the space.", "Our own script averages the atoms' charges, and gives any maximum of the density on a bond between two like atoms of a non-metal or metalloid to those atoms.", "Electrons between the atoms, as in an electride, count as an atom's unless the density has a maximum there.", "The values leave out spin–orbit coupling."], "structure": {"cell": {"a": 4.239, "b": 7.184, "c": 14.465}, "sites": [["Y", "2a", 0, 0, 0], ["Y", "4j", 0.5, 0, 0.3793], ["Au", "4h", 0, 0.2033, 0.5], ["Au", "4i", 0, 0, 0.2195], ["Al", "8l", 0, 0.3072, 0.3258]], "relaxed_in": "r²SCAN", "starting_structure": "a guess, made by putting other elements into another crystal's structure, and relaxing or resizing it with learned potentials"}, "values": {"mean_charges_e": {"Y": 1.74, "Au": -2.81, "Al": 1.5}, "charges_of_unlike_sites_e": {"Y1": 1.83, "Y2": 1.7, "Au1": -2.28, "Au2": -3.34}, "mean_basin_volumes_Å3": {"Y": 15.6, "Au": 33.8, "Al": 9.5}}, "ground_state": {"method": "r²SCAN", "program": "our DFT code", "energy_above_hull_meV_per_atom": 1, "magnetic_order": "none"}, "run_times": {"this_property": ["Our DFT code, r²SCAN single point with Bader charges (11 atoms, 432 k-points): 37 s on 4 vCPUs (AMD EPYC)."]}}